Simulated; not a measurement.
{"property": "how strain changes a point defect's energies", "host": "wurtzite GaN", "formula": "GaN", "defect": "B on a site of Ga paired with Sc on a site of Ga", "symbol": "B_Ga–Sc_Ga", "method": "Plane-wave PAW DFT, in a supercell of 300 sites with one k-point at Γ, Gaussian smearing of 0.01 eV and no symmetry, at 0 K and without vibrations, dispersion or spin–orbit coupling. Each charge starts from its own lowest site, structure and spin, which a search of many sites, rebonded shapes and random moves had found in r²SCAN and HSE06, without strain and with an older build. HSE06 relaxed the atoms to 0.005 eV/Å without strain, and to 0.01 at each strain of the series. DD-r²SCAN and r²SCAN each moved the atoms again, without strain. Each method has its own lattice and elastic constants, and its cutoff's middle is 510 eV in HSE06, 570 eV in DD-r²SCAN and 570 eV in r²SCAN. DD-r²SCAN is a dielectric-dependent global hybrid on r²SCAN, whose 18.4% of exact exchange is the inverse of r²SCAN's optical permittivity. G₀W₀ gives only the slope of the host's gap, on r²SCAN's orbitals and lattice and among 6×6×2 k-points, and warned that its gap or screening isn't converged. Each relaxed cell was searched for lower electronic states, with an open shell's net spin held. A strained one starts from the unstrained structure and magnetic order, so another form may come lower under strain. Dipoles come from the stress less the perfect supercell's, averaged over the defect's own symmetry. Charged formation energies have Kumagai and Oba's correction, with r²SCAN's static permittivity and its slope in the strain. Their dipoles take the band edge's own slope, in place of the program's estimated offset.", "known_error": "Against measurements, and as a share of their mean size, HSE06 missed the volumes of 12 dopants in Si, Ge, GaAs and diamond by 20% on average, the pressure shifts of 16 levels in Si, Ge, GaAs and InP by 19%, and the traceless dipoles of 6 defects in Si and diamond by 26%, with every clear sign right. Most of those levels' shifts are largely the band's own. No other host was checked, and so no oxide or nitride.", "definitions": "Strain and stress are positive in tension. The conventional cell's a lies along x and its b in the plane of x and y, and tensors are listed as xx, yy, zz, yz, xz and xy. The elastic dipole is minus the formation energy's slope in the strain, with the atoms' chemical potentials fixed. The relaxation volume is that energy's slope in the pressure, where 1 Å³ is 6.24 meV/GPa. It's the crystal's change of volume at a fixed number of sites. An atom's listed neighbours are only its nearest, and may leave out bonds that are over about a tenth longer. A charged defect's values depend on where its electrons go, and have the Fermi level tied to the valence band's top unless they name the conduction band. Where a strain splits either edge, dipoles and slopes take its mean, while the series takes the highest valence state and the lowest conduction one. Under biaxial strain the crystal is a film on the named plane with a free face, and under uniaxial stress a bar along the named direction with free sides, both by linear elasticity. Slopes are for the printed orientation under each equivalent plane or direction. The series takes at each sign the one that lowers the energy most, as if the defect could turn. Each charge is oriented and turned by itself, so the difference of two charges' printed slopes needn't be a level's. The values hold only for the printed form and its copies under the host's symmetry. Any form on an unlike site or along an unlike bond (basal instead of along c, or the reverse) wasn't strained, though it can lie close in energy and have slopes of the other sign.", "notes": [], "host_crystal": {"space_group": "P6_3mc", "a_b_c_Å": {"HSE06": [3.185, 3.185, 5.178], "DD-r²SCAN": [3.171, 3.171, 5.157], "r²SCAN": [3.184, 3.184, 5.184]}, "volume_per_atom_Å3": {"HSE06": 11.37, "DD-r²SCAN": 11.23, "r²SCAN": 11.38}, "bulk_modulus_GPa": {"HSE06": 199, "DD-r²SCAN": 209, "r²SCAN": 196}, "elastic_constants_in_HSE06_GPa": {"C11": 368, "C12": 134, "C13": 96, "C33": 402, "C44": 101, "C66": 117}, "band_gap_eV": {"HSE06": 3.22, "DD-r²SCAN": 3.81, "r²SCAN": 2.37}, "gap_under_pressure_meV_per_GPa": {"HSE06": 38.6, "DD-r²SCAN": 37.6, "r²SCAN": 35.7, "G₀W₀": 46.2}, "dipole_to_add_per_unit_charge_for_the_conduction_band_in_HSE06_eV": [5.9, 5.9, 11.2, 0.0, 0.0, 0.0]}, "states": [{"charge": 1, "net_spin_μB": 1, "structure_in_HSE06": {"point_group_within_0.04_Å": "m", "in_words": "One Sc has 4 N at 2.04 to 2.16 Å, and lies 0.18 Å from a site of Ga, which in the perfect crystal has 4 neighbours at a mean 1.95 Å. One B has 3 N at 1.49 to 1.52 Å, and lies 0.60 Å from a site of Ga, which in the perfect crystal has 4 neighbours at a mean 1.95 Å. The host's other largest moves are N by 0.43 Å. The largest moments, in μB, are 0.73 on N.", "nearest_atoms_Å": ["Sc 0.00 -1.16 1.15", "B 0.00 1.16 -1.15", "N 0.00 0.83 0.30", "N 1.33 1.46 -1.83", "N -1.33 1.46 -1.83", "N 1.67 -2.22 0.63", "N -1.67 -2.22 0.63", "N 0.00 -1.24 3.23", "N 0.00 -1.54 -2.00"]}, "Bader_charges_and_volumes_in_HSE06": "Sc +1.97 e and 9.5 Å³; B +2.23 e and 2.1 Å³; the perfect host's Ga +1.69 e and 9.1 Å³; the perfect host's N -1.69 e and 13.7 Å³", "elastic_dipole_eV": {"HSE06": [-3.5, 7.8, -6.4, 2.8, 0.0, 0.0], "DD-r²SCAN": [-3.0, 8.3, -6.2, 2.7, 0.0, 0.0], "r²SCAN": [-3.2, 7.4, -6.5, 2.5, 0.0, 0.0]}, "relaxation_volume_Å3": {"HSE06": -0.6, "DD-r²SCAN": -0.2, "r²SCAN": -0.6}, "relaxation_volume_with_the_Fermi_level_at_the_conduction_band_Å3": {"HSE06": 5.6, "DD-r²SCAN": 5.8, "r²SCAN": 5.1}, "slopes_of_the_formation_energy": {"meV_per_%_of_biaxial_strain": {"(0 0 1)": {"HSE06": -74, "DD-r²SCAN": -83, "r²SCAN": -73}}, "meV_per_%_of_strain_under_uniaxial_stress": {"[1 0 0]": {"HSE06": 50, "DD-r²SCAN": 48, "r²SCAN": 45}, "[1 1 0], [0 1 0]": {"HSE06": -62, "DD-r²SCAN": -66, "r²SCAN": -59}}}}, {"charge": 0, "net_spin_μB": 0, "structure_in_HSE06": {"point_group_within_0.1_Å": "m", "in_words": "One Sc has 4 N at 2.04 to 2.10 Å, and lies on a site of Ga, which in the perfect crystal has 4 neighbours at a mean 1.95 Å. One B has 4 N at 1.61 to 1.73 Å, and lies on a site of Ga, which in the perfect crystal has 4 neighbours at a mean 1.95 Å. The host's other largest moves are N by 0.36 Å.", "nearest_atoms_Å": ["Sc 0.00 -0.93 1.23", "B 0.00 0.93 -1.23", "N 0.00 0.99 0.39", "N 1.36 1.66 -1.80", "N -1.36 1.66 -1.80", "N 0.00 -0.72 -1.75", "N 1.68 -1.96 0.69", "N -1.68 -1.96 0.69", "N 0.00 -0.98 3.32"]}, "Bader_charges_and_volumes_in_HSE06": "Sc +1.95 e and 9.3 Å³; B +2.18 e and 2.1 Å³", "elastic_dipole_eV": {"HSE06": [-9.8, -8.4, -11.2, -0.7, 0.0, 0.0], "DD-r²SCAN": [-9.5, -7.9, -11.1, -0.7, 0.0, 0.0], "r²SCAN": [-9.3, -7.8, -10.7, -0.7, 0.0, 0.0]}, "relaxation_volume_Å3": {"HSE06": -7.9, "DD-r²SCAN": -7.3, "r²SCAN": -7.6}, "slopes_of_the_formation_energy": {"meV_per_%_of_biaxial_strain": {"(0 0 1)": {"HSE06": 128, "DD-r²SCAN": 120, "r²SCAN": 121}}, "meV_per_%_of_strain_under_uniaxial_stress": {"[1 0 0]": {"HSE06": 53, "DD-r²SCAN": 51, "r²SCAN": 51}, "[1 1 0], [0 1 0]": {"HSE06": 39, "DD-r²SCAN": 35, "r²SCAN": 36}}}}], "levels": [{"transition": "(+1/0)", "notes": ["In r²SCAN it lies outside the gap."], "above_the_valence_band_eV": {"HSE06": 0.43, "DD-r²SCAN": 0.71, "r²SCAN": -0.02}, "growth_of_its_distance_from_the_valence_band_meV_per_GPa": {"HSE06": -46, "DD-r²SCAN": -44, "r²SCAN": -43}, "growth_of_its_distance_from_the_conduction_band_meV_per_GPa": {"HSE06": 84, "DD-r²SCAN": 82, "r²SCAN": 79}}], "agreement_of_the_methods": "Each of the defect's volumes and slopes has 3 methods. Of the 10 that aren't close to zero, they agree on every sign, and their range is a median 9% of the largest size. They agree on the order of the charges' volumes.", "series_in_HSE06": {"hydrostatic_pressure": {"volume_change_%": [-1.5, 0.0, 1.5], "pressure_GPa": [3.09, 0.0, -2.88], "band_gap_eV": [3.341, 3.225, 3.11], "charge_+1": {"change_in_formation_energy_meV": [-15, 0, 9], "the_same_at_the_conduction_band_meV": [101, 0, -106], "mean_distance_from_Sc_to_its_4_nearest_N_Å": [2.072, 2.082, 2.093], "mean_distance_from_B_to_its_3_nearest_N_Å": [1.507, 1.513, 1.518]}, "charge_0": {"change_in_formation_energy_meV": [-151, 0, 144], "mean_distance_from_Sc_to_its_4_nearest_N_Å": [2.059, 2.069, 2.078], "mean_distance_from_B_to_its_4_nearest_N_Å": [1.651, 1.66, 1.669]}, "(+1/0)_above_the_valence_band_eV": [0.294, 0.43, 0.565]}, "biaxial_strain_on_(0 0 1)": {"strain_%": [-2.0, -1.0, 0.0, 1.0, 2.0], "stress_GPa": [-9.77, -4.71, 0.0, 4.37, 8.4], "volume_change_per_unit_strain": 1.52, "band_gap_eV": [3.321, 3.282, 3.225, 3.094, 2.944], "rise_of_the_valence_top_beyond_its_mean_slope_meV": [15, 4, 0, 62, 137], "charge_+1": {"change_in_formation_energy_meV": [104, 63, 0, -24, -59], "the_same_at_the_conduction_band_meV": [201, 120, 0, -155, -340], "mean_distance_from_Sc_to_its_4_nearest_N_Å": [2.059, 2.071, 2.082, 2.094, 2.107], "mean_distance_from_B_to_its_3_nearest_N_Å": [1.504, 1.508, 1.513, 1.517, 1.522]}, "charge_0": {"change_in_formation_energy_meV": [-300, -139, 0, 118, 214], "mean_distance_from_Sc_to_its_4_nearest_N_Å": [2.048, 2.058, 2.069, 2.08, 2.092], "mean_distance_from_B_to_its_4_nearest_N_Å": [1.639, 1.649, 1.66, 1.672, 1.685]}, "(+1/0)_above_the_valence_band_eV": [0.026, 0.227, 0.43, 0.571, 0.702]}, "uniaxial_stress_along_[1 0 0]_unless_another_is_named": {"strain_%": [-1.0, 0.0, 1.0], "stress_GPa": [-3.15, 0.0, 3.02], "volume_change_per_unit_strain": 0.52, "band_gap_eV": [3.206, 3.225, 3.166], "rise_of_the_valence_top_beyond_its_mean_slope_meV": [39, 0, 36], "charge_+1": {"direction": ["[1 0 0]", null, "[1 1 0]"], "change_in_formation_energy_meV": [-14, 0, -33], "the_same_at_the_conduction_band_meV": [-33, 0, -92], "mean_distance_from_Sc_to_its_4_nearest_N_Å": [2.08, 2.082, 2.087], "mean_distance_from_B_to_its_3_nearest_N_Å": [1.509, 1.513, 1.513]}, "charge_0": {"direction": ["[1 0 0]", null, "[1 1 0]"], "change_in_formation_energy_meV": [-56, 0, 36], "mean_distance_from_Sc_to_its_4_nearest_N_Å": [2.066, 2.069, 2.073], "mean_distance_from_B_to_its_4_nearest_N_Å": [1.657, 1.66, 1.665]}, "(+1/0)_above_the_valence_band_eV": [0.388, 0.43, 0.499]}}, "run_times": ["HSE06 relaxation and search for lower states of the perfect supercell, in the DFT code (300 atoms): 44 s on one H100.", "HSE06 relaxation and search for lower states, in the DFT code, 2 runs (300 atoms): 50 to 53 s each on one H100.", "HSE06 relaxations and searches for lower states under strain of the perfect supercell, in the DFT code, 4 runs (300 atoms): 83 to 145 s each on one H200.", "HSE06 relaxations and searches for lower states under strain, in the DFT code, 2 runs (300 atoms): 339 to 361 s each on one H100.", "DD-r²SCAN relaxation and search for lower states of the perfect supercell, in the DFT code (300 atoms): 58 s on one H200.", "DD-r²SCAN relaxation and search for lower states, in the DFT code, 2 runs (300 atoms): 64 to 69 s each on one H100.", "r²SCAN relaxation and search for lower states of the perfect supercell, in the DFT code (300 atoms): 103 s on 32 vCPUs (AMD EPYC).", "r²SCAN relaxation and search for lower states, in the DFT code, 2 runs (300 atoms): 180 to 246 s each on 32 vCPUs (AMD EPYC 9755, Intel Xeon 6975P-C)."]}